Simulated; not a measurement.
{"series": "Adsorption of F on bare oxides", "what_changes": "the oxide", "about": "These values are gathered from the members' own records, and the series may have further members that aren't given here. A pair of members is compared in the methods that have both. The methods disagree on it if two put it in opposite orders, each by more than any stated margin, and it's otherwise too close to tell if one is within that margin. Signs are counted likewise. A percentage is null where the mean size is within the margin. Agreement between methods doesn't show that they're right.", "quantities": [{"quantity": "adsorption energy, in eV", "methods_and_checks": ["Plane-wave PAW DFT, with one adsorbate in a periodic slab's cell. A learned potential proposed the poses, r²SCAN+rVV10 relaxed the best, and the other functionals took its lowest structure, which they relaxed again on metals and left as it was elsewhere, so another form may be lower in them. Each value is for the lowest structure found in which the adsorbate stays whole, counted from the clean slab and the free adsorbate, and is negative for binding. A member that reacted in every start, or in effect in its lowest structure, is missing. Reactions weren't searched for and no barrier was calculated, so a member with no remark on a lower product may be only metastable too. Members can also differ in their cell, as each one's coverage shows, and unlike surfaces in their slab's thickness and in how fully they're ended."], "members": [{"member": "bare MgO(100)", "note": "0.7 per nm²; F bonded to the surface's Mg at 2.11 Å; its class is unchecked against measurements", "r²SCAN+rVV10": -2.14, "rev-vdW-DF2": -2.32, "RPBE-D3": -2.06, "HSE06-D3": -1.79, "ωB97M-V": -1.74}, {"member": "bare α-Al₂O₃(0001)", "note": "0.7 per nm²; F bonded to the surface's Al at 1.66 Å; its class is unchecked against measurements; its own record has a doubt", "r²SCAN+rVV10": -3.41, "rev-vdW-DF2": -3.84, "RPBE-D3": -3.61, "HSE06-D3": -2.61}, {"member": "bare α-quartz SiO₂(0001), closed by siloxane bridges", "note": "0.7 per nm²; F bonded to the surface's Si at 1.56 Å, with 1 Si–O bond of the slab opened; its class is unchecked against measurements", "r²SCAN+rVV10": -2.11, "rev-vdW-DF2": -2.29, "RPBE-D3": -2.14, "HSE06-D3": -1.83, "ωB97M-V": -1.92}, {"member": "bare anatase TiO₂(101)", "note": "0.9 per nm²; F bonded to the surface's Ti at 1.76 Å; its class is unchecked against measurements", "r²SCAN+rVV10": -1.91, "rev-vdW-DF2": -2.05, "RPBE-D3": -1.77, "HSE06-D3": -1.54, "ωB97M-V": -1.6}, {"member": "bare NiO(100)", "note": "0.7 per nm²; F bonded to the surface's Ni at 1.81 Å; on a denser k-mesh than usual; this state may have a partly filled band, so its energy may depend more than usual on the coverage; its class is unchecked against measurements; its own record has a doubt", "r²SCAN+rVV10": -2.93, "rev-vdW-DF2": -3.57, "RPBE-D3": -3.26}, {"member": "bare Cu₂O(111)", "note": "0.8 per nm²; F bonded to the surface's Cu at 1.79 Å; counted from a metastable form of the clean slab; its class is unchecked against measurements; its own record has a doubt", "r²SCAN+rVV10": -4.07, "rev-vdW-DF2": -4.06, "RPBE-D3": -3.7, "HSE06-D3": -3.51}, {"member": "bare wurtzite ZnO(10-10)", "note": "0.7 per nm²; F bonded to the surface's Zn at 1.99 Å; on a denser k-mesh than usual; this state may have a partly filled band, so its energy may depend more than usual on the coverage; its class is unchecked against measurements; its own record has a doubt", "r²SCAN+rVV10": -2.88, "rev-vdW-DF2": -3.09, "RPBE-D3": -2.86}, {"member": "bare β-Ga₂O₃(010)", "note": "0.7 per nm²; F bonded to the surface's Ga at 1.93 Å; counted from a metastable form of the clean slab; on a denser k-mesh than usual; this state may have a partly filled band, so its energy may depend more than usual on the coverage; its class is unchecked against measurements; its own record has a doubt", "r²SCAN+rVV10": -4.02, "rev-vdW-DF2": -4.15, "RPBE-D3": -3.82}, {"member": "bare monoclinic ZrO₂(-111)", "note": "0.8 per nm²; F bonded to the surface's Zr at 2.06 Å; its class is unchecked against measurements", "r²SCAN+rVV10": -3.14, "rev-vdW-DF2": -3.12, "RPBE-D3": -2.74, "HSE06-D3": -2.78, "ωB97M-V": -2.97}, {"member": "bare α-MoO₃(010)", "note": "0.8 per nm²; F bonded to the surface's Mo at 1.98 Å, reaching below the outermost atoms; its class is unchecked against measurements", "r²SCAN+rVV10": -0.88, "rev-vdW-DF2": -0.99, "RPBE-D3": -0.6, "HSE06-D3": -0.37, "ωB97M-V": -0.42}, {"member": "bare bixbyite In₂O₃(111)", "note": "0.6 per nm²; F bonded to the surface's In at 2.22 Å; its class is unchecked against measurements", "r²SCAN+rVV10": -2.92, "rev-vdW-DF2": -2.91, "RPBE-D3": -2.61, "HSE06-D3": -2.56, "ωB97M-V": -2.68}, {"member": "bare rutile SnO₂(110)", "note": "0.8 per nm²; F bonded to the surface's Sn at 1.92 Å; its class is unchecked against measurements; its own record has a doubt", "r²SCAN+rVV10": -2.6, "rev-vdW-DF2": -2.73, "RPBE-D3": -2.46, "HSE06-D3": -1.99}, {"member": "bare hexagonal La₂O₃(0001)", "note": "0.8 per nm²; F bonded to the surface's La at 2.39 Å; its class is unchecked against measurements", "r²SCAN+rVV10": -2.99, "rev-vdW-DF2": -3.12, "RPBE-D3": -2.78, "HSE06-D3": -2.68, "ωB97M-V": -2.56}, {"member": "bare monoclinic HfO₂(-111)", "note": "0.8 per nm²; F bonded to the surface's Hf at 2.04 Å; its class is unchecked against measurements", "r²SCAN+rVV10": -3.22, "rev-vdW-DF2": -3.19, "RPBE-D3": -2.83, "HSE06-D3": -2.85, "ωB97M-V": -3.03}, {"member": "bare monoclinic WO₃(001)", "note": "0.9 per nm²; F bonded to the surface's W at 1.91 Å; this state may have a partly filled band, so its energy may depend more than usual on the coverage; its class is unchecked against measurements; its own record has a doubt", "r²SCAN+rVV10": -1.69, "rev-vdW-DF2": -1.96, "RPBE-D3": -1.4, "HSE06-D3": -0.79}], "agreement": {"margin": 0.05, "all methods": {"on_each_member's_sign": {"agree": 15, "disagree": 0}, "on_each_pair's_order": {"agree": 87, "disagree": 9, "too_close_to_tell": 9}}, "rev-vdW-DF2 against r²SCAN+rVV10": {"on_each_member's_sign": {"agree": 15, "disagree": 0}, "on_each_pair's_order": {"agree": 94, "disagree": 3, "too_close_to_tell": 8}, "mean_difference": -0.165, "mean_absolute_difference_as_percent_of_the_mean_size": 6.4, "mean_absolute_difference_in_changes_between_members_as_percent_of_their_mean_size": 19.2}, "RPBE-D3 against r²SCAN+rVV10": {"on_each_member's_sign": {"agree": 15, "disagree": 0}, "on_each_pair's_order": {"agree": 92, "disagree": 5, "too_close_to_tell": 8}, "mean_difference": 0.151, "mean_absolute_difference_as_percent_of_the_mean_size": 8.3, "mean_absolute_difference_in_changes_between_members_as_percent_of_their_mean_size": 24.6}, "HSE06-D3 against r²SCAN+rVV10": {"on_each_member's_sign": {"agree": 12, "disagree": 0}, "on_each_pair's_order": {"agree": 61, "disagree": 3, "too_close_to_tell": 2}, "mean_difference": 0.482, "mean_absolute_difference_as_percent_of_the_mean_size": 18.6, "mean_absolute_difference_in_changes_between_members_as_percent_of_their_mean_size": 21.4}, "ωB97M-V against r²SCAN+rVV10": {"on_each_member's_sign": {"agree": 8, "disagree": 0}, "on_each_pair's_order": {"agree": 26, "disagree": 1, "too_close_to_tell": 1}, "mean_difference": 0.299, "mean_absolute_difference_as_percent_of_the_mean_size": 12.4, "mean_absolute_difference_in_changes_between_members_as_percent_of_their_mean_size": 15.1}}}]}